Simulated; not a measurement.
{"formula": "Fr3PaF8", "space_group": "I4/mmm", "property": "Bader charges", "method": {"name": "r²SCAN, with Bader's analysis of the density", "program": "our DFT code", "known_error": "In our tests on over 100 crystals, our DFT code's and VASP's mean charges of an element differed by 0.01 e in the median, and by about 0.3 e at most, in perchlorates, where our DFT code's match a calculation with all the electrons."}, "notes": ["A Bader charge is not an oxidation state: in a salt it's usually smaller, and in an alloy it also counts how the atoms share the space.", "Our own script averages the atoms' charges, and gives any maximum of the density on a bond between two like atoms of a non-metal or metalloid to those atoms.", "The values leave out spin–orbit coupling.", "The remaining notes are on the crystal's structure and ground state.", "Nearly all the compounds of Fr from which the hull is built are copies of like elements' compounds, so a missing competing phase is likelier than usual.", "Few compounds of Pa have been made, so a missing competing phase is likelier than usual.", "Where empty 5f levels set the gap, that in r²SCAN can be far narrower than a hybrid functional's, and we haven't tested it against measurement.", "With spin–orbit coupling a gap in r²SCAN is usually too narrow, so it needn't be nearer the real one than the gap without."], "structure": {"cell": {"a": 6.604, "c": 12.934}, "sites": [["Fr", "2a", 0, 0, 0], ["Fr", "4d", 0, 0.5, 0.25], ["Pa", "2b", 0, 0, 0.5], ["F", "16m", 0.1939, 0.1939, 0.4009]], "relaxed_in": "r²SCAN", "starting_structure": "a guess, made by putting other elements into another crystal's structure, with its cell estimated from like compounds, by learned potentials and a fit to DFT's volumes"}, "values": {"mean_charges_e": {"Fr": 0.95, "Pa": 3.28, "F": -0.77}, "mean_basin_volumes_Å3": {"Fr": 40.5, "Pa": 14.9, "F": 16.0}}, "ground_state": {"method": "r²SCAN", "program": "our DFT code", "energy_above_hull_meV_per_atom": 0, "magnetic_order": "none"}, "notes_on_the_results": {"notes": ["The basins leave out 6% of the cell, where the density is under 0.001 electrons per bohr³."]}, "run_times": {"this_property": ["Our DFT code, r²SCAN single point with Bader charges (12 atoms, 147 k-points): 29 s on 4 vCPUs (Intel Xeon)."]}}